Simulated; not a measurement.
{"material": "P-3m1 Sb₂Te(0001) on Fd-3m La₂Zr₂O₇(110)", "family": "metals on semiconductors and insulators", "design": {"substrate": "La2Zr2O7", "film": "Sb2Te", "fit": 1}, "method": "One abrupt interface between two stoichiometric slabs in vacuum, at 0 K, with the film strained to the substrate. Indices are on the axes of each space group's standard setting. Each crystal was relaxed beforehand in r²SCAN+rVV10 in VASP. The learned potential PET-MAD ranked its faces and endings, and with D3 chose the arrangement, and but for magnetic metals and some other magnets set the film's thinning and inner displacements and each slab's far face, which DFT holds as they are. r²SCAN+rVV10 in our DFT code (PAW, 480 eV, dipole correction) relaxed up to 6 Å on each side of the interface, and the same atoms of each slab alone, for up to three pairs of endings. The values are those of the pair with the highest work of separation less the cost of its two cuts, which is the potential's less what the bare slabs gain in DFT. Band edges are those of the unstrained bulk crystals in HSE06, plus any spin–orbit shift from r²SCAN in VASP, lined up by the atoms' potentials in each slab's middle, and followed to the interface along any field there.", "check_against_measurements": {"summary": "The barriers were compared with published measurements on 249 pairs, whatever face was measured and with a pair's two barriers related by its measured gap, and were 0.45 eV off for electrons and 0.53 for holes (root mean square), with the largest misses on wide gaps. Their differences between two substrates under one metal beat predicting none, though for electrons only narrowly without the gaps of over 5 eV, but those between two metals on one substrate didn't: they were 0.44 eV off against 0.38, though 70% of those measured at 0.2 eV or more had the right sign. The works were compared with those of 62 pairs, mostly from liquid drops on ceramics or glass and then raised by 28% (the median by which the solid metals' calculated surface energies exceed their liquids' measured surface tensions), and were 0.76 J/m² too high on average, most of all on nitrides, SiC and diamond, and their differences were worse than predicting none (1.04 against 0.54 J/m²). The dipole is unchecked. Where two metals' barriers were calculated to differ by 0.65 eV or more, the measured difference was typically a third of that, so a ranking of metals is the calculation's, and may not hold in real contacts. The 25 electron barriers that were calculated at 0.6 eV or less, with 1.5 eV or more for holes, were 0.5 eV too low on average. About a fifth of the library was added after this comparison: most of its magnets, ordered alloys and semimetals, every crystal of over 24 atoms, and those with Pr, Nd or a noble gas. Eleven electron barriers with those metals, seven of them Cr's, were then 0.77 eV off, or 0.43 without Cr on BN, which was 2.2 eV too low. Three more were stopped unfinished.", "properties": {"electron barrier": {"bar": "missed, with an error in a change of substrate of 0.63 eV, against a bar of 0.40 and 1.31 for predicting no change", "least_change_taken_as_resolved": "0.65 eV"}, "hole barrier": {"bar": "missed, with an error in a change of substrate of 0.80 eV, against a bar of 0.40 and 1.71 for predicting no change", "least_change_taken_as_resolved": "0.8 eV"}}, "failed": {"a barrier's change between two metals on one substrate": "an error of 0.44 eV, against a bar of 0.40 and 0.38 for predicting no change", "work of separation": "an error in a change of 1.04 J/m², against a bar of 0.45 and 0.54 for predicting no change"}}, "known_limit": "Against measurements of liquid metals on crystals with a gap, this method's works of separation did worse than predicting no change. They are those of ideal, clean faces, and can be many times the measured ones, above all on diamond, SiC and nitrides. Our DFT code often warns that a k-mesh, which is shifted off Γ, lacks the crystal's symmetry. For 107 bulk crystals with that warning, the HSE06 gaps were within 0.1 eV of VASP's. Its effect on the slabs is untested.", "warnings": ["Nothing tests how far the two crystals would react in time, or whether this interface could be grown. Other faces, endings or oxygen contents can give very different values."], "caution": "Some of these results are doubtful; see the notes after them.", "substrate": {"formula": "La2Zr2O7", "space_group": "Fd-3m", "lattice_lengths_A": [10.784, 10.784, 10.784], "face": "(110)", "cells_in_the_ending": 1, "outer_planes_before_relaxing": "O₂, LaZr at 0.3 Å, O₂ at 0.7 Å, La₂Zr₂O₆ at 2.2 Å (the cut goes through a plane of O₄, and leaves it partly filled, with O₂)", "on_the_relaxed_bare_face": "each element's outermost atom lies at a depth of 0.0 Å for O, 0.2 Å for La and 0.3 Å for Zr", "hse06_gap_eV": 5.55, "r2scan_rvv10_gap_without_spin_orbit_coupling_eV": 4.49, "spin_orbit_coupling_included": true, "bare_ionisation_energy_eV": 6.64, "bare_electron_affinity_eV": 1.1}, "film": {"formula": "Sb2Te", "space_group": "P-3m1", "lattice_lengths_A": [4.316, 4.316, 17.768], "face": "(0001)", "cells_in_the_ending": 1, "outer_planes_before_relaxing": "Sb, Sb at 1.5 Å", "on_the_relaxed_bare_face": "each element's outermost atom lies at a depth of 0.0 Å for Sb and 7.8 Å for Te", "note": "The lattice lengths are the unstrained crystal's, and the bare levels the strained film's.", "bare_work_function_eV": 4.45}, "fit": "10 cells of Sb₂Te(0001) on 2 of La₂Zr₂O₇(110), with [1-100] along [1-10], in 164.5 Å² and 310 atoms; the film is strained by +2.0% and −0.1% in the plane and −1.3% along its normal", "values": {"electron_barrier_eV": 3.19, "hole_barrier_eV": 2.35, "work_of_separation_J_per_m2": 0.28, "shortest_distance_across_A": 3.17, "interface_dipole_eV": 0.16}, "standard_errors": {"work_of_separation_J_per_m2": 0.01, "electron_barrier_eV": 0.17, "hole_barrier_eV": 0.17, "interface_dipole_eV": 0.15, "shortest_distance_across_A": 0.02}, "definitions": {"electron_barrier_eV": "The substrate's conduction edge less the Fermi level.", "hole_barrier_eV": "The Fermi level less the substrate's valence edge.", "work_of_separation_J_per_m2": "The energy to part the interface into two relaxed slabs, with the film still strained.", "shortest_distance_across_A": "The shortest distance between an atom of the substrate and one of the film.", "interface_dipole_eV": "How far joining raises the film's levels against the substrate's, from where a common vacuum level puts them.", "standard_errors": "Rough allowances for tied endings, a field in a slab, charge in r²SCAN's bands or a semimetal's gap on the k-mesh. They aren't statistical, and leave out the method's own error."}, "search": ["the learned potential PET-MAD, with D3's dispersion, relaxed 32 placings of 2 pairs of endings, and has a work of separation of 0.33 J/m² for this one", "La₂Zr₂O₇ ends, before relaxing and in one cell of its face, in O₂, LaZr at 0.3 Å, O₂ at 0.7 Å, La₂Zr₂O₆ at 2.2 Å (the cut goes through a plane of O₄, and leaves it partly filled, with O₂)", "Sb₂Te ends, before relaxing and in one cell of its face, in Sb, Sb at 1.5 Å"], "other_endings": ["in the same DFT with Sb₂Te ending in Te, Sb at 1.7 Å, which ranks 0.02 J/m² behind: electron barrier 3.40 eV, hole barrier 2.15 eV, dipole +0.05 eV and work of separation 0.26 J/m², with a bare work function of 4.54 eV for Sb₂Te and Te–O nearest across (its joined cell's furthest atom, of O, moved 0.49 Å)", "another pair of endings ties with the first, in this ranking or in the potential's alone, so its values could have come first"], "bonding": "shortest distance across 3.17 Å (Sb–Zr, the film's atom first); contacts within 1.17 times their covalent radii and 0.7 Å of both atoms' shortest: Sb–Zr 1.2 per nm² at 3.17–3.32 Å, Sb–La 1.2 per nm² at 3.35–3.39 Å", "structure": {"cell_A": [[7.625, 0.0, 0.0], [0.0, 21.567, 0.0], [0.0, 0.0, 50.4]], "symbols": "O O La Zr O O La La Zr Zr O O O O O O O O O O La La Zr Zr O O O O La La Zr Zr O O O O O O O O O O La La Zr Zr O O O O La La Zr Zr O O O O O O O O O O La La Zr Zr O O O O La La Zr Zr O O O O O O O O O O La La Zr Zr O O O O La La Zr Zr O O O O O O O O La Zr O O O O La Zr O O La La Zr Zr O O O O O O O O O O La La Zr Zr O O O O La La Zr Zr O O O O O O O O O O La La Zr Zr O O O O La La Zr Zr O O O O O O O O O O La La Zr Zr O O O O La La Zr Zr O O O O O O O O O O La La Zr Zr O O O O La La Zr Zr O O O O O O O O La Zr O O Te Sb Te Sb Te Sb Sb Sb Sb Te Sb Te Sb Te Sb Sb Sb Sb Te Sb Te Sb Te Sb Sb Sb Sb Te Sb Te Sb Te Sb Sb Sb Sb Te Sb Te Sb Te Sb Sb Sb Sb Te Sb Te Sb Te Sb Sb Sb Sb Te Sb Te Sb Te Sb Sb Sb Sb Te Sb Te Sb Te Sb Sb Sb Sb Te Sb Te Sb Te Sb Sb Sb Sb Te Sb Te Sb Te Sb Sb Sb Sb", "substrate_atoms": 220, "positions_from_the_learned_potential_A": [[5.93, 8.13, 6.69], [1.7, 8.14, 6.68], [3.81, 9.62, 6.91], [7.62, 9.26, 7.01], [1.49, 0.01, 7.24], [6.13, 0.01, 7.23], [1.93, 6.74, 8.69], [5.7, 6.74, 8.68], [1.81, 1.2, 8.85], [5.82, 1.2, 8.85], [3.81, 8.34, 8.72], [0.0, 5.55, 8.84], [0.0, 2.13, 8.78], [3.81, 0.68, 8.56], [0.0, 8.57, 8.84], [3.81, 5.23, 8.77], [1.6, 21.53, 10.37], [2.25, 2.71, 10.23], [5.37, 2.71, 10.22], [6.03, 21.53, 10.38], [7.62, 4.05, 10.53], [3.81, 9.31, 10.76], [7.62, 9.36, 10.76], [3.81, 4.12, 10.53], [6.03, 8.11, 11.01], [5.38, 5.39, 11.04], [2.24, 5.39, 11.04], [1.6, 8.11, 11.02], [5.72, 1.35, 12.57], [1.91, 1.35, 12.57], [5.72, 6.74, 12.57], [1.91, 6.74, 12.57], [0.0, 2.7, 12.57], [3.81, 0.0, 12.57], [3.81, 7.63, 12.57], [0.0, 5.85, 12.57], [3.81, 3.16, 12.57], [0.0, 10.32, 12.57], [5.39, 5.39, 14.15], [6.05, 8.09, 14.15], [1.58, 8.09, 14.15], [2.23, 5.39, 14.15], [3.81, 9.44, 14.48], [0.0, 4.04, 14.48], [3.81, 4.04, 14.48], [0.0, 9.44, 14.48], [2.23, 2.7, 14.81], [1.58, 0.0, 14.81], [6.05, 0.0, 14.81], [5.39, 2.7, 14.81], [1.91, 6.74, 16.39], [5.72, 6.74, 16.39], [1.91, 1.35, 16.39], [5.72, 1.35, 16.39], [3.81, 8.09, 16.39], [0.0, 5.39, 16.39], [0.0, 2.23, 16.39], [3.81, 0.46, 16.39], [0.0, 8.55, 16.39], [3.81, 4.93, 16.39], [1.58, 0.0, 17.97], [2.23, 2.7, 17.97], [5.39, 2.7, 17.97], [6.05, 0.0, 17.97], [0.0, 4.04, 18.29], [3.81, 9.44, 18.29], [0.0, 9.44, 18.29], [3.81, 4.04, 18.29], [6.05, 8.09, 18.62], [5.39, 5.39, 18.62], [2.23, 5.39, 18.62], [1.58, 8.09, 18.62], [5.72, 1.35, 20.2], [1.91, 1.35, 20.2], [5.72, 6.74, 20.2], [1.91, 6.74, 20.2], [0.0, 2.7, 20.2], [3.81, 0.0, 20.2], [3.81, 7.63, 20.2], [0.0, 5.85, 20.2], [3.81, 3.16, 20.2], [0.0, 10.32, 20.2], [5.37, 5.4, 21.72], [6.03, 8.11, 21.74], [1.59, 8.12, 21.73], [2.26, 5.39, 21.73], [3.8, 9.31, 22.01], [0.01, 4.05, 22.24], [3.81, 4.1, 22.23], [0.0, 9.36, 22.05], [2.23, 2.71, 22.5], [1.62, 21.53, 22.4], [6.0, 21.54, 22.39], [5.41, 2.73, 22.49], [1.94, 6.69, 24.13], [5.7, 6.72, 24.04], [1.82, 1.22, 23.92], [5.82, 1.24, 23.9], [3.79, 8.26, 23.98], [0.01, 5.5, 23.97], [0.01, 2.17, 24.02], [3.82, 0.88, 24.29], [0.01, 8.53, 23.93], [3.82, 5.17, 24.01], [1.52, 21.52, 25.48], [6.11, 21.55, 25.46], [3.85, 9.55, 25.86], [0.0, 9.22, 25.8], [5.87, 8.08, 25.99], [1.72, 8.08, 26.05], [5.93, 18.92, 6.69], [1.7, 18.92, 6.68], [3.81, 20.41, 6.91], [7.62, 20.04, 7.01], [1.49, 10.79, 7.24], [6.13, 10.79, 7.23], [1.93, 17.53, 8.69], [5.7, 17.53, 8.68], [1.81, 11.99, 8.85], [5.82, 11.98, 8.85], [3.81, 19.12, 8.72], [0.0, 16.33, 8.84], [0.0, 12.92, 8.78], [3.81, 11.46, 8.56], [0.0, 19.35, 8.84], [3.81, 16.01, 8.77], [1.6, 10.75, 10.37], [2.25, 13.49, 10.23], [5.37, 13.5, 10.22], [6.03, 10.75, 10.38], [7.62, 14.84, 10.53], [3.81, 20.1, 10.76], [7.62, 20.14, 10.76], [3.81, 14.9, 10.53], [6.03, 18.89, 11.01], [5.38, 16.17, 11.04], [2.24, 16.17, 11.04], [1.6, 18.89, 11.02], [5.72, 12.13, 12.57], [1.91, 12.13, 12.57], [5.72, 17.52, 12.57], [1.91, 17.52, 12.57], [0.0, 13.48, 12.57], [3.81, 10.78, 12.57], [3.81, 18.41, 12.57], [0.0, 16.64, 12.57], [3.81, 13.94, 12.57], [0.0, 21.11, 12.57], [5.39, 16.18, 14.15], [6.05, 18.87, 14.15], [1.58, 18.87, 14.15], [2.23, 16.18, 14.15], [3.81, 20.22, 14.48], [0.0, 14.83, 14.48], [3.81, 14.83, 14.48], [0.0, 20.22, 14.48], [2.23, 13.48, 14.81], [1.58, 10.78, 14.81], [6.05, 10.78, 14.81], [5.39, 13.48, 14.81], [1.91, 17.52, 16.39], [5.72, 17.52, 16.39], [1.91, 12.13, 16.39], [5.72, 12.13, 16.39], [3.81, 18.87, 16.39], [0.0, 16.18, 16.39], [0.0, 13.02, 16.39], [3.81, 11.25, 16.39], [0.0, 19.33, 16.39], [3.81, 15.71, 16.39], [1.58, 10.78, 17.97], [2.23, 13.48, 17.97], [5.39, 13.48, 17.97], [6.05, 10.78, 17.97], [0.0, 14.83, 18.29], [3.81, 20.22, 18.29], [0.0, 20.22, 18.29], [3.81, 14.83, 18.29], [6.05, 18.87, 18.62], [5.39, 16.18, 18.62], [2.23, 16.18, 18.62], [1.58, 18.87, 18.62], [5.72, 12.13, 20.2], [1.91, 12.13, 20.2], [5.72, 17.52, 20.2], [1.91, 17.52, 20.2], [0.0, 13.48, 20.2], [3.81, 10.78, 20.2], [3.81, 18.41, 20.2], [0.0, 16.64, 20.2], [3.81, 13.94, 20.2], [0.0, 21.11, 20.2], [5.37, 16.17, 21.72], [6.03, 18.9, 21.75], [1.59, 18.9, 21.75], [2.25, 16.18, 21.73], [3.82, 20.08, 22.0], [7.62, 14.83, 22.28], [3.81, 14.91, 22.26], [7.62, 20.15, 22.05], [2.25, 13.51, 22.56], [1.61, 10.75, 22.39], [6.02, 10.75, 22.39], [5.37, 13.5, 22.56], [1.92, 17.56, 24.09], [5.69, 17.54, 24.15], [1.81, 11.97, 23.93], [5.81, 11.97, 23.93], [3.82, 19.14, 24.05], [7.62, 16.32, 23.96], [7.62, 12.92, 24.01], [3.81, 11.48, 24.23], [7.61, 19.37, 23.94], [3.82, 16.02, 24.02], [1.45, 10.74, 25.49], [6.14, 10.74, 25.51], [3.91, 20.51, 25.87], [0.02, 20.03, 25.83], [5.92, 18.92, 26.09], [1.62, 18.83, 26.08], [2.44, 8.48, 43.72], [1.16, 10.64, 42.06], [7.49, 8.48, 40.12], [2.38, 8.48, 38.22], [1.1, 10.63, 36.55], [7.47, 8.48, 34.04], [2.37, 8.47, 32.55], [1.04, 10.7, 30.39], [7.42, 8.56, 28.89], [2.44, 12.79, 43.72], [1.16, 14.95, 42.06], [7.49, 12.79, 40.12], [2.38, 12.79, 38.22], [1.1, 14.95, 36.55], [7.47, 12.79, 34.04], [2.37, 12.81, 32.55], [1.1, 14.97, 30.22], [7.44, 12.78, 28.75], [6.25, 10.63, 43.72], [4.97, 12.8, 42.06], [3.68, 10.63, 40.12], [6.19, 10.64, 38.22], [4.91, 12.79, 36.55], [3.66, 10.63, 34.04], [6.19, 10.64, 32.56], [4.96, 12.88, 30.32], [3.59, 10.72, 29.01], [2.44, 17.1, 43.72], [1.16, 19.27, 42.06], [7.49, 17.1, 40.12], [2.38, 17.11, 38.22], [1.1, 19.26, 36.55], [7.47, 17.1, 34.04], [2.37, 17.09, 32.55], [1.03, 19.19, 30.32], [7.41, 17.11, 28.66], [6.25, 14.95, 43.72], [4.97, 17.11, 42.06], [3.68, 14.95, 40.12], [6.19, 14.95, 38.22], [4.91, 17.1, 36.55], [3.66, 14.95, 34.04], [6.19, 14.96, 32.55], [4.96, 17.04, 30.27], [3.63, 14.94, 28.74], [2.44, 21.42, 43.72], [1.16, 2.01, 42.06], [7.49, 21.42, 40.12], [2.38, 21.42, 38.22], [1.1, 2.01, 36.55], [7.47, 21.42, 34.04], [2.37, 21.42, 32.55], [1.1, 2.01, 30.18], [7.42, 21.34, 28.84], [6.25, 19.26, 43.72], [4.97, 21.42, 42.06], [3.68, 19.26, 40.12], [6.19, 19.26, 38.22], [4.91, 21.42, 36.55], [3.66, 19.26, 34.04], [6.19, 19.26, 32.56], [4.89, 21.41, 30.32], [3.58, 19.2, 28.95], [2.44, 4.16, 43.72], [1.16, 6.33, 42.06], [7.49, 4.16, 40.12], [2.38, 4.16, 38.22], [1.1, 6.32, 36.55], [7.47, 4.16, 34.04], [2.37, 4.16, 32.53], [1.12, 6.3, 30.18], [7.45, 4.16, 28.64], [6.25, 2.01, 43.72], [4.97, 4.17, 42.06], [3.68, 2.01, 40.12], [6.19, 2.01, 38.22], [4.91, 4.16, 36.55], [3.66, 2.01, 34.04], [6.19, 2.02, 32.53], [4.93, 4.18, 30.15], [3.63, 1.95, 28.7], [6.25, 6.32, 43.72], [4.97, 8.48, 42.06], [3.68, 6.32, 40.12], [6.19, 6.32, 38.22], [4.91, 8.48, 36.55], [3.66, 6.32, 34.04], [6.18, 6.31, 32.53], [4.87, 8.44, 30.29], [3.6, 6.35, 28.63]], "relaxed_positions_A": [[5.93, 8.13, 6.69], [1.7, 8.14, 6.68], [3.81, 9.62, 6.91], [7.62, 9.26, 7.01], [1.49, 0.01, 7.24], [6.13, 0.01, 7.23], [1.93, 6.74, 8.69], [5.7, 6.74, 8.68], [1.81, 1.2, 8.85], [5.82, 1.2, 8.85], [3.81, 8.34, 8.72], [0.0, 5.55, 8.84], [0.0, 2.13, 8.78], [3.81, 0.68, 8.56], [0.0, 8.57, 8.84], [3.81, 5.23, 8.77], [1.6, 21.53, 10.37], [2.25, 2.71, 10.23], [5.37, 2.71, 10.22], [6.03, 21.53, 10.38], [7.62, 4.05, 10.53], [3.81, 9.31, 10.76], [7.62, 9.36, 10.76], [3.81, 4.12, 10.53], [6.03, 8.11, 11.01], [5.38, 5.39, 11.04], [2.24, 5.39, 11.04], [1.6, 8.11, 11.02], [5.72, 1.35, 12.57], [1.91, 1.35, 12.57], [5.72, 6.74, 12.57], [1.91, 6.74, 12.57], [0.0, 2.7, 12.57], [3.81, 0.0, 12.57], [3.81, 7.63, 12.57], [0.0, 5.85, 12.57], [3.81, 3.16, 12.57], [0.0, 10.32, 12.57], [5.39, 5.39, 14.15], [6.05, 8.09, 14.15], [1.58, 8.09, 14.15], [2.23, 5.39, 14.15], [3.81, 9.44, 14.48], [0.0, 4.04, 14.48], [3.81, 4.04, 14.48], [0.0, 9.44, 14.48], [2.23, 2.7, 14.81], [1.58, 0.0, 14.81], [6.05, 0.0, 14.81], [5.39, 2.7, 14.81], [1.91, 6.74, 16.39], [5.72, 6.74, 16.39], [1.91, 1.35, 16.39], [5.72, 1.35, 16.39], [3.81, 8.09, 16.39], [0.0, 5.39, 16.39], [0.0, 2.23, 16.39], [3.81, 0.46, 16.39], [0.0, 8.55, 16.39], [3.81, 4.93, 16.39], [1.58, 0.0, 17.97], [2.23, 2.7, 17.97], [5.39, 2.7, 17.97], [6.05, 0.0, 17.97], [0.0, 4.04, 18.29], [3.81, 9.44, 18.29], [0.0, 9.44, 18.29], [3.81, 4.04, 18.29], [6.05, 8.09, 18.62], [5.39, 5.39, 18.62], [2.23, 5.39, 18.62], [1.58, 8.09, 18.62], [5.72, 1.35, 20.2], [1.91, 1.35, 20.2], [5.72, 6.74, 20.2], [1.91, 6.74, 20.2], [0.0, 2.7, 20.2], [3.81, 0.0, 20.2], [3.81, 7.63, 20.2], [0.0, 5.85, 20.2], [3.81, 3.16, 20.2], [0.0, 10.32, 20.2], [5.38, 5.4, 21.75], [6.04, 8.1, 21.75], [1.59, 8.1, 21.75], [2.25, 5.39, 21.75], [3.81, 9.32, 22.01], [0.01, 4.06, 22.22], [3.81, 4.1, 22.23], [0.0, 9.36, 22.03], [2.23, 2.71, 22.5], [1.62, 21.53, 22.42], [6.01, 21.53, 22.42], [5.41, 2.72, 22.49], [1.93, 6.69, 24.08], [5.69, 6.7, 24.06], [1.81, 1.23, 23.93], [5.82, 1.25, 23.91], [3.8, 8.23, 23.99], [0.0, 5.49, 23.98], [0.01, 2.17, 24.04], [3.82, 0.85, 24.29], [0.01, 8.53, 23.93], [3.81, 5.14, 24.02], [1.52, 21.54, 25.51], [6.11, 21.56, 25.49], [3.83, 9.57, 25.82], [0.0, 9.24, 25.77], [5.88, 8.1, 26.04], [1.72, 8.1, 26.08], [5.93, 18.92, 6.69], [1.7, 18.92, 6.68], [3.81, 20.41, 6.91], [7.62, 20.04, 7.01], [1.49, 10.79, 7.24], [6.13, 10.79, 7.23], [1.93, 17.53, 8.69], [5.7, 17.53, 8.68], [1.81, 11.99, 8.85], [5.82, 11.98, 8.85], [3.81, 19.12, 8.72], [0.0, 16.33, 8.84], [0.0, 12.92, 8.78], [3.81, 11.46, 8.56], [0.0, 19.35, 8.84], [3.81, 16.01, 8.77], [1.6, 10.75, 10.37], [2.25, 13.49, 10.23], [5.37, 13.5, 10.22], [6.03, 10.75, 10.38], [7.62, 14.84, 10.53], [3.81, 20.1, 10.76], [7.62, 20.14, 10.76], [3.81, 14.9, 10.53], [6.03, 18.89, 11.01], [5.38, 16.17, 11.04], [2.24, 16.17, 11.04], [1.6, 18.89, 11.02], [5.72, 12.13, 12.57], [1.91, 12.13, 12.57], [5.72, 17.52, 12.57], [1.91, 17.52, 12.57], [0.0, 13.48, 12.57], [3.81, 10.78, 12.57], [3.81, 18.41, 12.57], [0.0, 16.64, 12.57], [3.81, 13.94, 12.57], [0.0, 21.11, 12.57], [5.39, 16.18, 14.15], [6.05, 18.87, 14.15], [1.58, 18.87, 14.15], [2.23, 16.18, 14.15], [3.81, 20.22, 14.48], [0.0, 14.83, 14.48], [3.81, 14.83, 14.48], [0.0, 20.22, 14.48], [2.23, 13.48, 14.81], [1.58, 10.78, 14.81], [6.05, 10.78, 14.81], [5.39, 13.48, 14.81], [1.91, 17.52, 16.39], [5.72, 17.52, 16.39], [1.91, 12.13, 16.39], [5.72, 12.13, 16.39], [3.81, 18.87, 16.39], [0.0, 16.18, 16.39], [0.0, 13.02, 16.39], [3.81, 11.25, 16.39], [0.0, 19.33, 16.39], [3.81, 15.71, 16.39], [1.58, 10.78, 17.97], [2.23, 13.48, 17.97], [5.39, 13.48, 17.97], [6.05, 10.78, 17.97], [0.0, 14.83, 18.29], [3.81, 20.22, 18.29], [0.0, 20.22, 18.29], [3.81, 14.83, 18.29], [6.05, 18.87, 18.62], [5.39, 16.18, 18.62], [2.23, 16.18, 18.62], [1.58, 18.87, 18.62], [5.72, 12.13, 20.2], [1.91, 12.13, 20.2], [5.72, 17.52, 20.2], [1.91, 17.52, 20.2], [0.0, 13.48, 20.2], [3.81, 10.78, 20.2], [3.81, 18.41, 20.2], [0.0, 16.64, 20.2], [3.81, 13.94, 20.2], [0.0, 21.11, 20.2], [5.39, 16.18, 21.76], [6.03, 18.89, 21.76], [1.59, 18.89, 21.76], [2.24, 16.18, 21.75], [3.81, 20.09, 22.0], [7.63, 14.84, 22.25], [3.81, 14.9, 22.25], [7.62, 20.15, 22.04], [2.25, 13.5, 22.55], [1.61, 10.75, 22.41], [6.02, 10.75, 22.41], [5.38, 13.5, 22.55], [1.92, 17.52, 24.1], [5.69, 17.52, 24.08], [1.81, 11.99, 23.93], [5.81, 11.99, 23.93], [3.81, 19.1, 24.05], [7.62, 16.31, 23.99], [7.63, 12.92, 24.02], [3.81, 11.46, 24.22], [7.62, 19.34, 23.95], [3.81, 15.99, 24.02], [1.47, 10.76, 25.52], [6.14, 10.76, 25.53], [3.88, 20.48, 25.84], [0.01, 20.03, 25.8], [5.93, 18.92, 26.14], [1.63, 18.84, 26.13], [2.43, 8.5, 43.74], [1.15, 10.66, 42.09], [7.48, 8.5, 40.14], [2.37, 8.5, 38.24], [1.09, 10.65, 36.58], [7.46, 8.5, 34.06], [2.37, 8.5, 32.56], [1.03, 10.7, 30.38], [7.44, 8.54, 28.86], [2.43, 12.81, 43.74], [1.15, 14.97, 42.09], [7.48, 12.81, 40.14], [2.37, 12.81, 38.24], [1.09, 14.97, 36.58], [7.46, 12.81, 34.06], [2.37, 12.82, 32.56], [1.08, 14.99, 30.19], [7.45, 12.79, 28.72], [6.24, 10.65, 43.74], [4.96, 12.82, 42.09], [3.66, 10.65, 40.14], [6.18, 10.65, 38.24], [4.9, 12.81, 36.58], [3.65, 10.65, 34.06], [6.18, 10.65, 32.57], [4.96, 12.9, 30.31], [3.59, 10.72, 29.01], [2.43, 17.12, 43.74], [1.15, 19.29, 42.09], [7.48, 17.12, 40.14], [2.37, 17.12, 38.24], [1.09, 19.28, 36.58], [7.46, 17.12, 34.06], [2.37, 17.11, 32.56], [1.03, 19.22, 30.31], [7.45, 17.15, 28.61], [6.24, 14.97, 43.74], [4.96, 17.13, 42.09], [3.66, 14.97, 40.14], [6.18, 14.97, 38.24], [4.9, 17.12, 36.58], [3.65, 14.97, 34.06], [6.19, 14.97, 32.57], [4.97, 17.05, 30.25], [3.64, 14.96, 28.72], [2.43, 21.44, 43.74], [1.15, 2.03, 42.09], [7.48, 21.44, 40.14], [2.37, 21.44, 38.24], [1.09, 2.03, 36.58], [7.46, 21.44, 34.06], [2.37, 21.44, 32.56], [1.1, 2.05, 30.19], [7.43, 21.4, 28.82], [6.24, 19.28, 43.74], [4.96, 21.44, 42.09], [3.66, 19.28, 40.14], [6.18, 19.28, 38.24], [4.9, 21.44, 36.58], [3.65, 19.28, 34.06], [6.18, 19.28, 32.56], [4.89, 21.44, 30.31], [3.59, 19.21, 28.93], [2.43, 4.18, 43.74], [1.15, 6.35, 42.09], [7.48, 4.18, 40.14], [2.37, 4.18, 38.24], [1.09, 6.34, 36.58], [7.46, 4.18, 34.06], [2.37, 4.18, 32.55], [1.13, 6.3, 30.18], [7.46, 4.18, 28.63], [6.24, 2.03, 43.74], [4.96, 4.19, 42.09], [3.66, 2.03, 40.14], [6.18, 2.03, 38.24], [4.9, 4.18, 36.58], [3.65, 2.03, 34.06], [6.18, 2.03, 32.55], [4.92, 4.2, 30.14], [3.64, 1.99, 28.69], [6.24, 6.34, 43.74], [4.96, 8.5, 42.09], [3.66, 6.34, 40.14], [6.18, 6.34, 38.24], [4.9, 8.5, 36.58], [3.65, 6.34, 34.06], [6.18, 6.33, 32.55], [4.88, 8.45, 30.29], [3.64, 6.37, 28.61]], "largest_force_eV_per_A": 0.019}, "notes_on_the_results": {"warnings": ["La₂Zr₂O₇'s bare levels, and so the dipole, are those of its partly filled plane, and may be far from a real surface's. So may the line-up, where the crystals hardly bond.", "Sb₂Te has few states at its Fermi level, which its faces, strain or doping can therefore move, and it's calculated without spin–orbit coupling. On this k-mesh its slab shows a gap of 0.28 eV, within which that level is unsure, and the standard errors allow half of it."]}, "run_times": ["structure search with the learned potential PET-MAD and D3 (310 atoms): 527 s on 16 vCPUs (Intel Xeon).", "r²SCAN+rVV10 potentials and edges of a bulk crystal in our DFT code (22 atoms): 9 s on 16 vCPUs (AMD EPYC).", "HSE06 band edges of a bulk crystal in our DFT code (22 atoms): 13 s on 60 vCPUs (AMD EPYC).", "r²SCAN+rVV10 relaxation of a slab in our DFT code, 5 runs (90 to 310 atoms): 110 to 4,415 s each on 16 vCPUs (AMD EPYC).", "r²SCAN+rVV10 relaxation of a slab in our DFT code (310 atoms): 1,273 s on 60 vCPUs (AMD EPYC).", "r²SCAN+rVV10 single point of a slab in our DFT code, 3 runs (220 to 310 atoms): 227 to 3,555 s each on 60 vCPUs (AMD EPYC, Intel Xeon).", "r²SCAN+rVV10 single point of a slab in our DFT code, 2 runs (90 atoms): 150 to 564 s each on 16 vCPUs (AMD EPYC, Intel Xeon).", "r²SCAN+rVV10 relaxation of a slab in our DFT code, with no result as it stopped with an error, 2 runs: 640 to 687 s each on 16 vCPUs (AMD EPYC)."]}